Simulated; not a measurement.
{"title": "Diffusion of Cl through ZrN, as an interstitial", "series": ["Cl in conducting nitrides, between the sites", "Light impurities in ZrN, between the sites"], "method": "Plane-wave PAW DFT in VASP 6.6.1, in a neutral periodic cell of the ideal crystal, of fixed size, with no spin–orbit coupling. The supercells have no spin, though PBEsol tested the guest's main structures for a moment. The learned potentials PET-OMat-S 1.0 and PET-MAD-S 1.6 proposed structures and shaped the optimiser's steps, and give none of the values. r²SCAN relaxed them with quicker settings: a coarse 2×2×2 k-mesh, a smearing of 0.2 eV, a cutoff of 400 eV, and softer PAW datasets, some with fewer semicore shells. Those also gave the guest's force constants, by central differences with the host held still. Its final energies are single points at 500 eV, with the recommended or harder datasets, on a 6×6×6 mesh in the coarse mesh's density (Harris's energy), extrapolated from a smearing of 0.1 eV to none. For those each structure was given any symmetry that it had within 0.1 Å, and stretched to those datasets' lattice, which was relaxed at 800 eV. r²SCAN+rVV10, PBEsol and RPBE gave single points at those structures on the coarse mesh, stretched to each one's own lattice (for r²SCAN+rVV10 only to first order, by the pressure), and take r²SCAN's correction for the mesh and its force constants. Each relaxed its own gases and elements.", "search": "Between them the potentials found 17 forms and tried 129 paths. r²SCAN's runs on those that could matter numbered 16 for single points, 1 for relaxations and 1 for searches for saddles. Each new saddle that converged was followed down to its ends. Twenty random cases were searched again, harder and from another seed but with the same potentials. They gave no path that was over 0.02 eV (1%) lower. The guest may push out a host atom that stays near, but the crystal has no other defect. In a real film, grain boundaries are often much faster than the lattice.", "definitions": "A migration barrier is the highest saddle of the lowest path found on which the guest can travel without end in those directions, over its lowest form. Directions are on the conventional cell's three axes. The diffusivity is a lone interstitial's, from harmonic transition-state theory for each hop found, summed over the crystal's network of them. It counts only the guest's own vibrations, and leaves out the host's, tunnelling, recrossing, expansion, melting and changes of phase. The theory fails where a barrier is under a few kT, and an error of 0.1 eV is 0.75 decades at 400 °C. The activation energy and D₀ are those of the tangent to ln D against 1/kT. The permeability is the interstitials' steady flux times a film's thickness, with 1 bar of each named gas on one side and no guest on the other. It assumes a dilute solution, surfaces in equilibrium with the gases, and that no compound of the guest forms, so under a reactive gas it's only a coefficient, to be scaled down to the guest's real activity. A relaxation volume is the defect's swelling of the crystal at a fixed shape: the rise in the cell's pressure times its volume, over the bulk modulus for an even scaling of the perfect crystal. A free crystal's can differ much where the crystal is anisotropic or its atoms shift under pressure, and a small one even in sign. The strain energy is roughly what the even swelling would release, and hasn't been taken off.", "known_errors": "We found no sound measurement for this sort of guest and host, so these values are unchecked. In tests, a still finer mesh moved barriers by up to 0.04 eV (3%) in eight cases, harder datasets at 600 eV by up to 0.01 eV (1%) in six, and a self-consistent density by as much in five. The fine mesh's own correction can be 0.2 eV (about 10%), so the path that the coarse one chose may not be quite the lowest. The cell's size wasn't tested. Relaxation volumes come from the coarse mesh, and were up to 12% off for five interstitials, and probably about 20% for copper's vacancy, though one doubtful test gave 50%. A hop that seemed to lie well under the highest had only one single point, which can miss its top.", "doubts": ["Some of these results are doubtful; see the notes after them."], "host": {"name": "ZrN", "structure": "rock salt", "space_group": "Fm-3m (225)", "r²SCAN lattice constants, Å": [4.586, 4.586, 4.586], "r²SCAN bulk modulus, under a uniform stretch with no relaxation, GPa": 263, "supercell": "128 sites, about 13 Å or more from their images", "formation energy, eV per atom": {"r²SCAN": -1.94, "r²SCAN+rVV10": -2.03, "PBEsol": -1.94, "RPBE": -1.55}, "r²SCAN mean Bader charges, e": {"Zr": 1.96, "N": -1.96}}, "traps": "In r²SCAN, the N vacancy binds this guest by 5.62 eV. In r²SCAN, the Zr vacancy binds this guest by 3.47 eV. With vacancies in equilibrium, r²SCAN has at most about 10^-15 of the guests as interstitials at 400 °C. So a measured diffusivity would be that much lower, unless the guest moves faster with vacancies, which wasn't calculated. Such traps lower the effective diffusivity, but not the steady permeation by interstitials.", "values": {"migration barrier in all three dimensions, eV": {"static": {"r²SCAN": 2.2, "r²SCAN+rVV10": 2.24, "PBEsol": 2.17, "RPBE": 1.95}, "with zero-point energies": {"r²SCAN": 2.2, "r²SCAN+rVV10": 2.24, "PBEsol": 2.17, "RPBE": 1.94}}, "agreement": "r²SCAN, r²SCAN+rVV10, PBEsol and RPBE put the lowest static barrier from 1.95 to 2.24 eV, a spread of 13% of r²SCAN's value.", "diffusivity": {"log₁₀ D, with D in m²/s": {"100 °C": {"r²SCAN": -36.9, "r²SCAN+rVV10": -37.5, "PBEsol": -36.5, "RPBE": -33.5}, "400 °C": {"r²SCAN": -23.6, "r²SCAN+rVV10": -24.0, "PBEsol": -23.4, "RPBE": -21.7}, "800 °C": {"r²SCAN": -17.5, "r²SCAN+rVV10": -17.7, "PBEsol": -17.4, "RPBE": -16.3}}, "activation energy at 400 °C, eV": {"r²SCAN": 2.2, "r²SCAN+rVV10": 2.25, "PBEsol": 2.18, "RPBE": 1.95}, "log₁₀ D₀ at 400 °C, with D₀ in m²/s": {"r²SCAN": -7.1, "r²SCAN+rVV10": -7.1, "PBEsol": -7.1, "RPBE": -7.1}}, "log₁₀ of the permeability, in atoms m⁻¹ s⁻¹": {"under Cl₂": {"100 °C": {"r²SCAN": -99.5, "r²SCAN+rVV10": -98.6, "PBEsol": -101.4, "RPBE": -99.4}, "400 °C": {"r²SCAN": -47.4, "r²SCAN+rVV10": -46.9, "PBEsol": -48.5, "RPBE": -47.3}, "800 °C": {"r²SCAN": -23.2, "r²SCAN+rVV10": -22.9, "PBEsol": -23.8, "RPBE": -23.1}}, "under HCl and H₂": {"100 °C": {"r²SCAN": -112.8, "r²SCAN+rVV10": -111.8, "PBEsol": -114.2, "RPBE": -111.9}, "400 °C": {"r²SCAN": -55.0, "r²SCAN+rVV10": -54.4, "PBEsol": -55.7, "RPBE": -54.4}, "800 °C": {"r²SCAN": -28.1, "r²SCAN+rVV10": -27.7, "PBEsol": -28.5, "RPBE": -27.7}}}}, "the lowest form, in r²SCAN": {"form": "The guest is on a site of N, 0.37 Å from its centre. An atom of N (2.3 Å from the guest) lies off the sites, or shares one.", "guest's nearest atoms' distances, Å": {"N": [2.34, 2.97, 2.97, 2.97], "Zr": [2.41, 2.41, 2.41, 2.66, 2.66, 2.66]}, "guest's Bader charge, e": -0.92, "guest's Bader volume, Å³": 15.8, "quanta of the guest's vibrations, meV": [42, 42, 47], "relaxation volume, Å³": 23.2, "strain energy of the fixed cell, eV": 0.29, "atoms around the guest (x y z from it, Å)": "N 1.35 -1.35 -1.35; Zr -2.38 -0.24 -0.24; Zr 0.24 -0.24 2.38; Zr 0.24 2.38 -0.24; Zr 0.23 -2.64 -0.23; Zr 0.23 -0.23 -2.64; Zr 2.64 -0.23 -0.23; N 0.21 2.09 2.09; N -2.09 2.09 -0.21; N -2.09 -0.21 2.09; N 2.52 -0.21 2.06; N -2.06 -0.21 -2.52; N 2.52 2.06 -0.21; N 0.21 2.06 -2.52; N -2.06 -2.52 -0.21; N 0.21 -2.52 2.06"}, "the highest saddle for travel in all three dimensions, in r²SCAN": {"on a hop in which": "an atom of N moves 1.61 Å and the guest moves 1.61 Å", "form": "The guest lies 1.3 Å from the nearest site, which is one of N. Site with no atom of its own within 0.7 Å: N (1.3 Å from the guest). An atom of N (2.3 Å from the guest) lies off the sites, or shares one.", "guest's nearest atoms' distances, Å": {"Zr": [2.28, 2.28, 2.28, 2.53], "N": [2.28, 2.52, 2.52, 2.52]}, "guest's Bader charge, e": -0.82, "guest's Bader volume, Å³": 14.1, "quanta of the guest's vibrations across the path, meV": [60, 60], "relaxation volume, Å³": 27.3, "strain energy of the fixed cell, eV": 0.39, "atoms around the guest (x y z from it, Å)": "Zr -0.89 -0.89 1.90; Zr -0.89 1.90 -0.89; Zr 1.90 -0.89 -0.89; N -1.32 -1.32 -1.32; N -0.86 1.68 1.68; N 1.68 -0.86 1.68; N 1.68 1.68 -0.86; Zr 1.46 1.46 1.46; Zr -3.15 -0.74 -0.74; Zr -0.74 -3.15 -0.74; Zr -0.74 -0.74 -3.15"}, "path": {"about": "These hops can be repeated without end, with any steps between forms that differ by under 0.35 Å, which are taken to have no barrier and aren't listed. Energies here are r²SCAN's with the quicker settings, which can be 0.1 eV or more off, over form A, which is the lowest. A form with no energy wasn't fully relaxed in DFT, and its shape may be a learned potential's.", "forms": {"A": {"energy, eV": 0.0, "form": "The guest is on a site of N, 0.37 Å from its centre. An atom of N (2.3 Å from the guest) lies off the sites, or shares one.", "guest's nearest atoms' distances, Å": {"N": [2.34, 2.97, 2.97, 2.97], "Zr": [2.41, 2.41, 2.41, 2.66, 2.66, 2.66]}}, "B": {"energy, eV": null, "form": "The guest is on a site of N, 0.07 Å from its centre. Site with no atom of its own within 0.7 Å: N (3.3 Å from the guest). An atom of N (2.5 Å from the guest) lies off the sites, or shares one. An atom of N (3.8 Å from the guest) lies off the sites, or shares one.", "guest's nearest atoms' distances, Å": {"N": [2.45, 3.18], "Zr": [2.51, 2.51, 2.52, 2.53, 2.62, 2.63]}}, "C": {"energy, eV": null, "form": "The guest lies 1.97 Å from the nearest site, which is one of Zr.", "guest's nearest atoms' distances, Å": {"Zr": [2.29, 2.3, 2.3, 2.3], "N": [2.34, 2.34, 2.34, 2.35]}}}, "hops": [{"from": "A", "to": "B", "top, eV": null, "note": "No saddle was shown to join these forms. The path is a learned potential's or a straight one, which DFT checked only by single points."}, {"from": "B", "to": "A", "top, eV": null, "note": "No saddle was shown to join these forms. The path is a learned potential's or a straight one, which DFT checked only by single points."}, {"from": "A", "to": "C", "in which": "an atom of N moves 1.61 Å and the guest moves 1.61 Å", "top, eV": 2.17}, {"from": "C", "to": "A", "in which": "an atom of N moves 1.61 Å and the guest moves 1.61 Å", "top, eV": 2.17}]}, "notes_on_the_results": {"doubts": ["The fixed cell holds 0.29 eV of strain with the lowest interstitial, and in a larger one its energy would probably be lower by half of that or more.", "The fixed cell holds 0.39 eV of strain with the highest saddle, and in a larger one its energy would probably be lower by half of that or more."]}, "run_times": ["a perfect crystal, relaxed in r²SCAN in VASP, 3 runs (2 atoms): 53 to 218 s each on 32 vCPUs (AMD EPYC).", "a perfect crystal, relaxed in PBEsol in VASP, 2 runs (2 atoms): 59 to 96 s each on 32 vCPUs (AMD EPYC).", "a perfect crystal, relaxed in RPBE in VASP, 2 runs (2 atoms): 71 to 82 s each on 32 vCPUs (AMD EPYC).", "a perfect crystal, relaxed in r²SCAN+rVV10 in VASP, 2 runs (2 atoms): 97 to 293 s each on 32 vCPUs (AMD EPYC, Intel Xeon).", "a reference gas, relaxed in r²SCAN in VASP, with its vibrations, 4 runs (2 atoms): 197 to 351 s each on 16 vCPUs (AMD EPYC).", "a reference gas, relaxed in PBEsol in VASP, with its vibrations, 4 runs (2 atoms): 118 to 195 s each on 16 vCPUs (AMD EPYC).", "a reference gas, relaxed in RPBE in VASP, with its vibrations, 4 runs (2 atoms): 90 to 185 s each on 16 vCPUs (AMD EPYC).", "a reference gas, relaxed in r²SCAN+rVV10 in VASP, with its vibrations, 4 runs (2 atoms): 550 to 1,448 s each on 16 vCPUs (AMD EPYC).", "single points in r²SCAN and r²SCAN+rVV10 in VASP, with Bader charges by critic2, and r²SCAN's levels on the fine mesh, 3 runs (128 to 129 atoms): 5,093 to 7,351 s each on 32 vCPUs (AMD EPYC, Intel Xeon).", "a PBEsol single point in VASP, on the coarse mesh, 3 runs (128 to 129 atoms): 972 to 1,195 s each on 16 vCPUs (AMD EPYC).", "a RPBE single point in VASP, on the coarse mesh, 3 runs (128 to 129 atoms): 791 to 1,149 s each on 16 vCPUs (Intel Xeon).", "a search for forms and paths with the learned potential PET-OMat-S 1.0, which only proposes structures (129 atoms): 1,720 s on 8 vCPUs (AMD EPYC).", "a search for forms and paths with the learned potential PET-MAD-S 1.6, which only proposes structures (129 atoms): 1,426 s on 8 vCPUs (Intel Xeon).", "the choice of the next runs, with any further paths from the learned potential PET-OMat-S 1.0, 4 runs: 2 to 5 s each on 4 vCPUs (AMD EPYC).", "a r²SCAN single point in VASP, to screen a proposed structure, 16 runs (129 atoms): 813 to 1,766 s each on 16 vCPUs (AMD EPYC, Intel Xeon).", "a r²SCAN relaxation in VASP, with the guest's force constants (129 atoms): 4,442 s on 32 vCPUs (AMD EPYC).", "a r²SCAN search for a saddle in VASP, with the guest's force constants and a descent to its ends (129 atoms): 9,075 s on 32 vCPUs (AMD EPYC).", "PBEsol single points in VASP, with and without spin, 2 runs (129 atoms): 2,109 to 3,584 s each on 16 vCPUs (AMD EPYC)."]}